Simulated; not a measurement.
{"material": "Pa-3 PdSb₂(111) on I4₁/amd NbBO₄(110)", "family": "metals on semiconductors and insulators", "design": {"substrate": "NbBO4", "film": "PdSb2", "fit": 1}, "method": "One abrupt interface between two stoichiometric slabs in vacuum, at 0 K, with the film strained to the substrate. Indices are on the axes of each space group's standard setting. Each crystal was relaxed beforehand in r²SCAN+rVV10 in VASP. The learned potential PET-MAD ranked its faces and endings, and with D3 chose the arrangement, and but for magnetic metals and some other magnets set the film's thinning and inner displacements and each slab's far face, which DFT holds as they are. r²SCAN+rVV10 in our DFT code (PAW, 480 eV, dipole correction) relaxed up to 6 Å on each side of the interface, and the same atoms of each slab alone, for up to three pairs of endings. The values are those of the pair with the highest work of separation less the cost of its two cuts, which is the potential's less what the bare slabs gain in DFT. That pair's bare substrate is then looked up in a table, made once beforehand, of the slabs that this library's calculations relaxed for the same cut of that face. The lowest in the same cell and on the same k-mesh is taken, unless one on another mesh, or in a smaller cell that tiles this one, is clearly lower. Any with more paired anions is passed over. The table's slab is run as it stands, in this cell and on this k-mesh, and here it's 0.08 J/m² lower than the search's own. So the work of separation, the substrate's bare levels and the dipole are that slab's. The bare film is the search's own, and may not be its lowest. The field that carries the joined cell's band edges to the interface is still fitted with the search's own slab. Band edges are those of the unstrained bulk crystals in HSE06, plus any spin–orbit shift, lined up by the atoms' potentials in each slab's middle, and followed to the interface along any field there. The spin–orbit shifts of NbBO₄ are from r²SCAN in VASP.", "check_against_measurements": {"summary": "The barriers were compared with published measurements on 249 pairs, whatever face was measured and with a pair's two barriers related by its measured gap, and were 0.45 eV off for electrons and 0.53 for holes (root mean square), with the largest misses on wide gaps. Their differences between two substrates under one metal beat predicting none, though for electrons only narrowly without the gaps of over 5 eV, but those between two metals on one substrate didn't: they were 0.44 eV off against 0.38, though 70% of those measured at 0.2 eV or more had the right sign. The works were compared with those of 62 pairs, mostly from liquid drops on ceramics or glass and then raised by 28% (the median by which the solid metals' calculated surface energies exceed their liquids' measured surface tensions), and were 0.76 J/m² too high on average, most of all on nitrides, SiC and diamond, and their differences were worse than predicting none (1.04 against 0.54 J/m²). The dipole is unchecked. Where two metals' barriers were calculated to differ by 0.65 eV or more, the measured difference was typically a third of that, so a ranking of metals is the calculation's, and may not hold in real contacts. The 25 electron barriers that were calculated at 0.6 eV or less, with 1.5 eV or more for holes, were 0.5 eV too low on average. About a fifth of the library was added after this comparison: most of its magnets, ordered alloys and semimetals, every crystal of over 24 atoms, and those with Pr, Nd or a noble gas. Eleven electron barriers with those metals, seven of them Cr's, were then 0.77 eV off, or 0.43 without Cr on BN, which was 2.2 eV too low. Three more were stopped unfinished.", "properties": {"electron barrier": {"bar": "missed, with an error in a change of substrate of 0.63 eV, against a bar of 0.40 and 1.31 for predicting no change", "least_change_taken_as_resolved": "0.65 eV"}, "hole barrier": {"bar": "missed, with an error in a change of substrate of 0.80 eV, against a bar of 0.40 and 1.71 for predicting no change", "least_change_taken_as_resolved": "0.8 eV"}}, "failed": {"a barrier's change between two metals on one substrate": "an error of 0.44 eV, against a bar of 0.40 and 0.38 for predicting no change", "work of separation": "an error in a change of 1.04 J/m², against a bar of 0.45 and 0.54 for predicting no change"}}, "known_limit": "Against measurements of liquid metals on crystals with a gap, this method's works of separation did worse than predicting no change. They are those of ideal, clean faces, and can be many times the measured ones, above all on diamond, SiC and nitrides.", "warnings": ["Nothing tests how far the two crystals would react in time, or whether this interface could be grown. Other faces, endings or oxygen contents can give very different values."], "caution": "Some of these results are doubtful; see the notes after them.", "substrate": {"formula": "NbBO4", "space_group": "I4_1/amd", "lattice_lengths_A": [6.216, 6.216, 5.482], "face": "(110)", "cells_in_the_ending": 1, "outer_planes_before_relaxing": "O₂, NbB at 0.8 Å, O₂ at 1.6 Å, O₂ at 2.2 Å", "on_the_relaxed_bare_face": "each element's outermost atom lies at a depth of 0.0 Å for O, 1.3 Å for B and 1.4 Å for Nb", "hse06_gap_eV": 4.3, "r2scan_rvv10_gap_without_spin_orbit_coupling_eV": 3.18, "spin_orbit_coupling_included": true, "bare_ionisation_energy_eV": 9.6, "bare_electron_affinity_eV": 5.3}, "film": {"formula": "PdSb2", "space_group": "Pa-3", "lattice_lengths_A": [6.495, 6.495, 6.495], "face": "(111)", "cells_in_the_ending": 1, "outer_planes_before_relaxing": "Sb, Pd₄ at 0.5 Å, Sb at 0.9 Å, Sb₃ at 1.9 Å", "on_the_relaxed_bare_face": "each element's outermost atom lies at a depth of 0.0 Å for Sb and 0.6 Å for Pd", "note": "The lattice lengths are the unstrained crystal's, and the bare levels the strained film's.", "bare_work_function_eV": null}, "fit": "1 cell of PdSb₂(111) on 3 of NbBO₄(110), with [1-10] along [1-10], in 72.3 Å² and 192 atoms; the film is strained by +3.4% and −4.3% in the plane and +1.0% along its normal", "values": {"electron_barrier_eV": null, "hole_barrier_eV": null, "work_of_separation_J_per_m2": null, "shortest_distance_across_A": 2.15, "interface_dipole_eV": null}, "standard_errors": {"electron_barrier_eV": null, "hole_barrier_eV": null, "work_of_separation_J_per_m2": null, "shortest_distance_across_A": 0.02, "interface_dipole_eV": null}, "definitions": {"electron_barrier_eV": "The substrate's conduction edge less the Fermi level.", "hole_barrier_eV": "The Fermi level less the substrate's valence edge.", "work_of_separation_J_per_m2": "The energy to part the interface into two relaxed slabs, with the film still strained.", "shortest_distance_across_A": "The shortest distance between an atom of the substrate and one of the film.", "interface_dipole_eV": "How far joining raises the film's levels against the substrate's, from where a common vacuum level puts them.", "standard_errors": "Rough allowances for tied endings or joined cells, a field in a slab, charge in r²SCAN's bands or a semimetal's gap on the k-mesh. They aren't statistical, and leave out the method's own error."}, "search": ["NbBO₄ ends, before relaxing and in one cell of its face, in O₂, NbB at 0.8 Å, O₂ at 1.6 Å, O₂ at 2.2 Å", "PdSb₂ ends, before relaxing and in one cell of its face, in Sb, Pd₄ at 0.5 Å, Sb at 0.9 Å, Sb₃ at 1.9 Å"], "other_endings": null, "bonding": "shortest distance across 2.15 Å (Pd–O, the film's atom first); contacts within 1.17 times their covalent radii and 0.7 Å of both atoms' shortest: Pd–O 4.1 per nm² at 2.15–2.36 Å, Pd–Nb 1.4 per nm² at 2.80 Å, Sb–Nb 1.4 per nm² at 2.95 Å", "structure": {"cell_A": [[-7.459, 4.652, 0.0], [-0.622, -9.304, 0.0], [0.0, 0.0, 46.08]], "symbols": "O O Nb B O O O O Nb B O O O O Nb B O O O O Nb B O O O O Nb B O O O O Nb B O O O O Nb B O O O O Nb B O O O O Nb B O O O O Nb B O O O O Nb B O O O O Nb B O O O O Nb B O O O O Nb B O O O O Nb B O O O O Nb B O O O O Nb B O O O O Nb B O O O O Nb B O O O O Nb B O O O O Nb B O O O O Nb B O O O O Nb B O O O O Nb B O O Sb Sb Sb Sb Sb Sb Sb Pd Pd Pd Pd Sb Sb Sb Sb Sb Sb Sb Sb Pd Pd Pd Pd Sb Sb Sb Sb Sb Sb Sb Sb Pd Pd Pd Pd Sb Sb Sb Sb Sb Sb Sb Sb Pd Pd Pd Pd Sb", "substrate_atoms": 144, "positions_from_the_learned_potential_A": [[-6.46, 1.04, 6.73], [-3.88, -1.05, 6.72], [-2.59, 0.0, 7.7], [-6.32, 2.32, 7.48], [-7.56, 2.06, 8.34], [-2.82, -2.05, 8.36], [-1.71, -4.28, 9.06], [-1.19, -0.37, 9.07], [-1.45, -2.32, 9.82], [-0.62, -9.3, 9.85], [-3.05, -3.43, 10.62], [-7.3, 3.43, 10.62], [-2.43, -1.23, 11.24], [-0.47, -3.43, 11.23], [-6.32, 2.33, 12.02], [-2.59, -0.0, 12.02], [-3.76, -0.4, 12.81], [-6.6, 0.4, 12.81], [-0.28, -1.93, 13.43], [-2.62, -2.72, 13.43], [-0.0, -0.0, 14.22], [-1.45, -2.33, 14.22], [-1.61, -1.1, 15.0], [-1.29, -3.55, 15.0], [-6.16, 1.1, 15.63], [-4.2, -1.1, 15.63], [-2.59, -0.0, 16.42], [-6.32, 2.33, 16.42], [-7.49, 1.93, 17.2], [-2.87, -1.93, 17.2], [-1.73, -4.25, 17.83], [-1.17, -0.4, 17.83], [-1.45, -2.33, 18.61], [-0.0, -0.0, 18.61], [-3.06, -3.43, 19.41], [-7.3, 3.43, 19.41], [-2.42, -1.23, 20.04], [-0.48, -3.42, 20.04], [-6.32, 2.32, 20.79], [-2.57, 0.0, 20.79], [-3.75, -0.4, 21.6], [-6.57, 0.38, 21.57], [-0.23, -1.98, 22.24], [-2.67, -2.64, 22.35], [-2.89, -4.66, 23.04], [-1.41, -2.28, 23.12], [-1.34, -0.97, 23.86], [-1.33, -3.47, 23.91], [-1.9, -8.26, 6.73], [-6.16, 3.6, 6.72], [-5.49, -4.65, 7.7], [-1.76, -6.98, 7.48], [-3.0, -7.24, 8.34], [-5.09, 2.6, 8.36], [-3.99, 0.37, 9.06], [-4.1, -5.02, 9.07], [-4.35, -6.98, 9.82], [-2.9, -4.65, 9.85], [-5.33, 1.22, 10.62], [-2.75, -5.87, 10.62], [-5.33, -5.88, 11.24], [-2.75, 1.23, 11.23], [-1.76, -6.98, 12.02], [-5.49, -4.65, 12.02], [-6.66, -5.05, 12.81], [-1.42, 0.4, 12.81], [-3.18, -6.58, 13.43], [-4.9, 1.93, 13.43], [-2.9, -4.65, 14.22], [-3.73, 2.33, 14.22], [-4.51, -5.75, 15.0], [-3.57, 1.1, 15.0], [-1.6, -8.21, 15.63], [-6.48, 3.55, 15.63], [-5.49, -4.65, 16.42], [-1.76, -6.98, 16.42], [-2.94, -7.38, 17.2], [-5.15, 2.72, 17.2], [-4.01, 0.4, 17.83], [-4.07, -5.05, 17.83], [-3.73, 2.33, 18.61], [-2.9, -4.65, 18.61], [-5.34, 1.22, 19.4], [-2.75, -5.87, 19.42], [-5.32, -5.88, 20.03], [-2.76, 1.22, 20.04], [-1.79, -6.95, 20.81], [-5.45, -4.66, 20.8], [-6.65, -5.04, 21.59], [-1.4, 0.4, 21.58], [-3.16, -6.65, 22.32], [-4.95, 1.96, 22.25], [-5.16, 0.0, 22.9], [-3.79, 2.35, 23.12], [-4.51, -5.73, 23.86], [-3.81, 1.08, 23.92], [-4.18, -3.61, 6.73], [-1.6, -5.7, 6.72], [-0.31, -4.65, 7.7], [-4.04, -2.33, 7.48], [-5.28, -2.59, 8.34], [-0.54, -6.7, 8.36], [-6.89, -4.28, 9.06], [-6.37, -0.37, 9.07], [-6.63, -2.32, 9.82], [-5.18, 0.0, 9.85], [-0.77, -8.08, 10.62], [-5.02, -1.22, 10.62], [-7.61, -1.23, 11.24], [-5.65, -3.43, 11.23], [-4.04, -2.33, 12.02], [-0.31, -4.65, 12.02], [-1.48, -5.05, 12.81], [-4.32, -4.25, 12.81], [-5.46, -1.93, 13.43], [-7.8, -2.72, 13.43], [-5.18, -0.0, 14.22], [-6.63, -2.33, 14.22], [-6.79, -1.1, 15.0], [-6.47, -3.55, 15.0], [-3.88, -3.55, 15.63], [-1.92, -5.75, 15.63], [-0.31, -4.65, 16.42], [-4.04, -2.33, 16.42], [-5.21, -2.72, 17.2], [-0.59, -6.58, 17.2], [-6.91, -4.25, 17.83], [-6.35, -0.4, 17.83], [-6.63, -2.33, 18.61], [-5.18, -0.0, 18.61], [-0.78, -8.07, 19.41], [-5.02, -1.22, 19.42], [-7.64, -1.21, 20.02], [-5.63, -3.44, 20.04], [-4.02, -2.36, 20.82], [-0.33, -4.65, 20.81], [-1.48, -5.02, 21.64], [-4.28, -4.29, 21.6], [-5.38, -2.04, 22.29], [-7.82, -2.64, 22.22], [-8.05, -4.63, 22.9], [-6.63, -2.34, 23.06], [-6.64, -1.03, 23.76], [-6.72, -3.56, 23.89], [-6.23, -2.69, 39.34], [-1.42, -2.5, 39.36], [-3.51, 1.87, 39.25], [-0.21, 0.02, 38.33], [-6.2, 1.24, 38.24], [-4.5, -4.68, 38.18], [-3.53, -1.08, 37.73], [-5.9, 3.49, 36.75], [-2.42, -3.45, 36.96], [-2.19, 1.18, 36.96], [-6.17, -1.24, 37.04], [-1.35, -5.89, 36.52], [-4.01, 2.26, 35.4], [-6.36, -3.46, 35.52], [-0.46, -2.38, 35.5], [-5.46, -0.09, 34.68], [-3.69, -3.5, 34.56], [-1.62, 0.02, 34.55], [-1.27, -5.8, 33.63], [-3.6, -1.21, 33.16], [-7.63, -3.53, 33.16], [-7.32, 1.12, 33.16], [-3.9, -5.86, 33.16], [-5.92, 3.39, 32.7], [-1.73, -2.36, 31.68], [-3.48, 1.12, 31.77], [-5.6, -2.4, 31.77], [-3.18, -4.7, 30.86], [-1.44, -8.18, 30.77], [-6.77, -0.01, 30.76], [-5.83, 3.48, 29.86], [-1.32, -5.87, 29.41], [-4.74, 1.11, 29.34], [-5.05, -3.56, 29.42], [-1.01, -1.21, 29.36], [-3.66, -1.3, 28.89], [-7.0, -2.51, 27.97], [-1.15, -3.53, 27.98], [-3.29, -7.07, 27.92], [-0.25, -0.23, 26.97], [-5.96, 1.22, 26.89], [-4.52, -4.65, 27.02], [-3.77, -1.35, 26.07], [-5.7, 3.5, 25.54], [-2.57, -3.7, 25.67], [-2.29, 0.83, 25.68], [-6.46, -1.22, 25.88], [-1.63, -6.16, 25.33]], "relaxed_positions_A": [[-6.46, 1.04, 6.73], [-3.88, -1.05, 6.72], [-2.59, 0.0, 7.7], [-6.32, 2.32, 7.48], [-7.56, 2.06, 8.34], [-2.82, -2.05, 8.36], [-1.71, -4.28, 9.06], [-1.19, -0.37, 9.07], [-1.45, -2.32, 9.82], [-0.62, -9.3, 9.85], [-3.05, -3.43, 10.62], [-7.3, 3.43, 10.62], [-2.43, -1.23, 11.24], [-0.47, -3.43, 11.23], [-6.32, 2.33, 12.02], [-2.59, 0.0, 12.02], [-3.76, -0.4, 12.81], [-6.6, 0.4, 12.81], [-0.28, -1.93, 13.43], [-2.62, -2.72, 13.43], [0.0, 0.0, 14.22], [-1.45, -2.33, 14.22], [-1.61, -1.1, 15.0], [-1.29, -3.55, 15.0], [-6.16, 1.1, 15.63], [-4.2, -1.1, 15.63], [-2.59, 0.0, 16.42], [-6.32, 2.33, 16.42], [-7.49, 1.93, 17.2], [-2.87, -1.93, 17.2], [-1.73, -4.25, 17.83], [-1.17, -0.4, 17.83], [-1.45, -2.33, 18.61], [0.0, 0.0, 18.61], [-3.05, -3.43, 19.4], [-7.3, 3.43, 19.4], [-2.42, -1.23, 20.03], [-0.49, -3.42, 20.04], [-6.33, 2.33, 20.8], [-2.57, 0.0, 20.79], [-3.74, -0.4, 21.6], [-6.57, 0.39, 21.56], [-0.21, -1.98, 22.27], [-2.66, -2.65, 22.33], [-2.88, -4.66, 23.07], [-1.42, -2.28, 23.13], [-1.37, -0.96, 23.83], [-1.36, -3.47, 23.93], [-1.9, -8.26, 6.73], [-6.16, 3.6, 6.72], [-5.49, -4.65, 7.7], [-1.76, -6.98, 7.48], [-3.0, -7.24, 8.34], [-5.09, 2.6, 8.36], [-3.99, 0.37, 9.06], [-4.1, -5.02, 9.07], [-4.35, -6.98, 9.82], [-2.9, -4.65, 9.85], [-5.33, 1.22, 10.62], [-2.75, -5.87, 10.62], [-5.33, -5.88, 11.24], [-2.75, 1.23, 11.23], [-1.76, -6.98, 12.02], [-5.49, -4.65, 12.02], [-6.66, -5.05, 12.81], [-1.42, 0.4, 12.81], [-3.18, -6.58, 13.43], [-4.9, 1.93, 13.43], [-2.9, -4.65, 14.22], [-3.73, 2.33, 14.22], [-4.51, -5.75, 15.0], [-3.57, 1.1, 15.0], [-1.6, -8.21, 15.63], [-6.48, 3.55, 15.63], [-5.49, -4.65, 16.42], [-1.76, -6.98, 16.42], [-2.94, -7.38, 17.2], [-5.15, 2.72, 17.2], [-4.01, 0.4, 17.83], [-4.07, -5.05, 17.83], [-3.73, 2.33, 18.61], [-2.9, -4.65, 18.61], [-5.34, 1.23, 19.39], [-2.75, -5.87, 19.4], [-5.33, -5.88, 20.02], [-2.76, 1.22, 20.03], [-1.78, -6.95, 20.83], [-5.46, -4.65, 20.8], [-6.65, -5.05, 21.59], [-1.39, 0.4, 21.57], [-3.15, -6.65, 22.29], [-4.95, 1.97, 22.24], [-5.15, 0.01, 22.89], [-3.77, 2.36, 23.1], [-4.47, -5.73, 23.85], [-3.82, 1.07, 23.9], [-4.18, -3.61, 6.73], [-1.6, -5.7, 6.72], [-0.31, -4.65, 7.7], [-4.04, -2.33, 7.48], [-5.28, -2.59, 8.34], [-0.54, -6.7, 8.36], [-6.89, -4.28, 9.06], [-6.37, -0.37, 9.07], [-6.63, -2.32, 9.82], [-5.18, 0.0, 9.85], [-0.77, -8.08, 10.62], [-5.02, -1.22, 10.62], [-7.61, -1.23, 11.24], [-5.65, -3.43, 11.23], [-4.04, -2.33, 12.02], [-0.31, -4.65, 12.02], [-1.48, -5.05, 12.81], [-4.32, -4.25, 12.81], [-5.46, -1.93, 13.43], [-7.8, -2.72, 13.43], [-5.18, 0.0, 14.22], [-6.63, -2.33, 14.22], [-6.79, -1.1, 15.0], [-6.47, -3.55, 15.0], [-3.88, -3.55, 15.63], [-1.92, -5.75, 15.63], [-0.31, -4.65, 16.42], [-4.04, -2.33, 16.42], [-5.21, -2.72, 17.2], [-0.59, -6.58, 17.2], [-6.91, -4.25, 17.83], [-6.35, -0.4, 17.83], [-6.63, -2.33, 18.61], [-5.18, 0.0, 18.61], [-0.78, -8.07, 19.4], [-5.02, -1.23, 19.41], [-7.63, -1.21, 20.02], [-5.64, -3.43, 20.03], [-4.01, -2.36, 20.83], [-0.33, -4.65, 20.81], [-1.48, -5.03, 21.63], [-4.28, -4.28, 21.58], [-5.38, -2.03, 22.29], [-7.82, -2.64, 22.23], [-8.05, -4.63, 22.92], [-6.62, -2.34, 23.06], [-6.59, -1.0, 23.77], [-6.71, -3.56, 23.89], [-6.27, -2.69, 39.41], [-1.47, -2.5, 39.42], [-3.56, 1.86, 39.32], [-0.25, 0.02, 38.39], [-6.24, 1.23, 38.3], [-4.54, -4.69, 38.24], [-3.57, -1.08, 37.8], [-5.94, 3.49, 36.82], [-2.46, -3.45, 37.02], [-2.23, 1.18, 37.03], [-6.22, -1.24, 37.1], [-1.4, -5.89, 36.59], [-4.06, 2.25, 35.47], [-6.4, -3.46, 35.58], [-0.5, -2.39, 35.57], [-5.5, -0.09, 34.74], [-3.73, -3.51, 34.63], [-1.66, 0.02, 34.62], [-1.31, -5.8, 33.7], [-3.64, -1.21, 33.22], [-7.68, -3.53, 33.23], [-7.37, 1.12, 33.22], [-3.95, -5.86, 33.23], [-5.96, 3.39, 32.76], [-1.78, -2.37, 31.74], [-3.52, 1.12, 31.83], [-5.65, -2.4, 31.84], [-3.22, -4.7, 30.92], [-1.48, -8.18, 30.84], [-6.81, -0.01, 30.82], [-5.88, 3.46, 29.92], [-1.37, -5.88, 29.46], [-4.79, 1.08, 29.4], [-5.11, -3.58, 29.46], [-1.05, -1.23, 29.41], [-3.71, -1.34, 28.93], [-7.08, -2.53, 28.02], [-1.17, -3.57, 28.0], [-3.38, -7.05, 28.02], [-0.35, -0.23, 26.99], [-5.97, 1.17, 26.92], [-4.58, -4.68, 27.06], [-3.78, -1.39, 26.11], [-5.79, 3.46, 25.6], [-2.63, -3.74, 25.7], [-2.38, 0.89, 25.76], [-6.5, -1.28, 25.89], [-1.66, -6.19, 25.28]], "largest_force_eV_per_A": 0.039}, "notes_on_the_results": {"warnings": ["Alone, the slab of NbBO₄ has rearranged, moving an atom of O by 1.4 Å. Its bare levels are that slab's, and the work is measured against it.", "The method joins the film to the table's slab again only where under 0.5 J/m² of work is left, so this joined cell is the search's own, and may not be the lowest. A lower one would have a higher work, and could have another line-up and dipole.", "The comparison with measurements had each search's own bare slabs and joined cell, so it doesn't test a work that is found this way.", "Another pair of endings ties with the first, in this ranking or in the potential's alone, so its values could have come first."], "why_null": "Values of bare_work_function_eV, work_of_separation_J_per_m2, interface_dipole_eV, electron_barrier_eV, hole_barrier_eV and other_endings that aren't known to be sound are left out."}, "run_times": ["structure search with the learned potential PET-MAD and D3 (192 atoms): 798 s on 16 vCPUs (AMD EPYC).", "r²SCAN+rVV10 potentials and edges of a bulk crystal in our DFT code (12 atoms): 6 s on 16 vCPUs (AMD EPYC).", "HSE06 band edges of a bulk crystal in our DFT code (12 atoms): 11 s on 16 vCPUs (AMD EPYC).", "r²SCAN+rVV10 relaxation of a slab in our DFT code, 7 runs (48 to 192 atoms): 56 to 1,618 s each on 16 vCPUs (Intel Xeon).", "r²SCAN+rVV10 single point of a slab in our DFT code, 7 runs (48 to 192 atoms): 50 to 1,019 s each on 16 vCPUs (AMD EPYC, Intel Xeon).", "r²SCAN+rVV10 single point of the table's slab in our DFT code (144 atoms): 123 s on 16 vCPUs (Intel Xeon).", "HSE06 band edges of NbBO₄, at listed points and over the zone, in our DFT code (12 atoms): 21 s on 16 vCPUs (AMD EPYC)."]}